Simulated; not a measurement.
{"film": "amorphous InGaZnO₄ (cooled at 270 K/ps)", "defect": "one H in an oxygen vacancy", "series": "Single H atoms in oxygen vacancies in amorphous InGaZnO₄ (cooled at 270 K/ps), from site to site", "method": "Plane-wave PAW DFT in our DFT code, at the one k-point (¼, ¼, ¼) and at the film's own fixed lattice. r²SCAN found the structures, with the middle of a smooth cutoff at 330 eV in the searches and then at 540 eV. HSE06, DD-PBE0 and HISS are single points at those structures, at 510 eV. DD-PBE0 has 1/ε∞ = 0.279 of exact exchange, by the film's calculated ε∞, and HISS is a double range-separated hybrid. An even number of electrons was relaxed without spin, and then tested for a lower magnetic state in r²SCAN, but in the hybrids only at saddles with a narrow gap. \"HSE06, relaxed\" is no single point, but has each structure converged again in HSE06. At each charge DFT relaxed starting structures about the site, and for a full shell that stayed there a learned potential proposed more. The lowest form at the site was taken, which needn't be the lowest in the cell. Where hops were searched, it then settled, step by step, into any lower minimum that it reaches with its electrons kept, either over less than 0.2 eV or, if that minimum is no hop away, by a way no higher than its lowest hop. Values are for the settled form unless they say otherwise. Only forms with the H on metal were searched, and a hydroxyl beside trapped electrons may lie lower. Further electrons count as the defect's if a metal within 4.2 Å of the H has a good share of them, so their trap may be a new bond beside it. Some starts at −1 moved metals or an O by 1 to 3 Å to make room for one, and how fast such a form arises is unknown. The learned potential followed up only the first round of those starts, and only where that gave a new or lower form. A hop moves an O or H by over 1.5 Å to another site, or changes what an H is bonded to. It keeps any trapped electrons at every minimum and saddle on its way, and in r²SCAN has a barrier back of at least 0.15 eV. Its barrier is r²SCAN's highest saddle over the start, with no zero-point energy or correction for images. Where it has several, those within 0.1 eV of that one were tested too, and some lower ones, as where its prefactor is large. Its rate adds the waiting time over any of them that lengthens the wait by a quarter or more in some method. An untested one may still be the slowest. A rate is along that one way, and counts no time in any minimum but the start. A hop's end may fall further. A single hop may be undone, so these aren't the activation energies of diffusion. Climbing-image nudged elastic bands (NEBs) ran towards the likeliest neighbouring minima. A saddle was sought at each hump, and any that converged was relaxed down both sides, until saddles, or NEBs with no hump, joined the two ends, or a few rounds had run. The lowest hops found are given, with each sort of end in turn. Rates are from harmonic transition-state theory with quantum modes and no thermal expansion, times Skodje and Truhlar's tunnelling factor for a parabolic barrier. A prefactor is one saddle's rate divided by exp(−barrier/kT), so it includes the zero-point energy, which the barrier leaves out. Every method's rate has r²SCAN's prefactor, in which any other mode within 15 cm⁻¹ of zero counts as 15. The modes are the whole cell's, at the lower cutoff. Structures and charges are r²SCAN's. In, Ga and Zn count as bonded to O within 2.65, 2.35 and 2.5 Å, and to H within 2.45, 2.2 and 2.25. A bond to O is broken or made if it passes that by 0.15 Å on both sides. Coordinates are in Å from the O, the vacant site, the H or the middle of two H.", "film's_making": "The film is modelled by 8 cubic, periodic and stoichiometric cells of 168 atoms, with no surface and no hydrogen of their own. A learned potential cooled each from a melt, at 270 K/ps from 1,900 to 700 K, at no pressure. r²SCAN relaxed the cells to zero pressure, though a cube keeps a shear stress of about 1 GPa, and aged them: it put a vacancy (neutral, and +2) or a proton at each O, or a hydride beside each metal atom, relaxed, undid that and relaxed again, and kept any form that was over 0.04 eV lower with no O–O or metal–metal bond. A wider search can still find lower ones. A sputtered or ALD film isn't made so, and its structure may differ.", "known_errors": "At 34 sites r²SCAN's search was repeated with twice the effort and another seed. Of their 50 lowest barriers, 37 stayed within 0.05 eV. The rest moved by a median of 24%, and three several-fold, mostly as the defect began in another form. At the full cutoff and with opposite finite differences, 12 hops' r²SCAN prefactors moved by 0.08 of a decade (root mean square; 20%), but the harmonic approximation itself wasn't tested. Converged again in cells eight times as large, in r²SCAN at the lower cutoff, 61 barriers moved by 0.10 eV (root mean square; 12% of their mean), and most where the defect rearranges the film widely. Nine more had saddles whose filled level lay over r²SCAN's conduction edge or within 0.3 eV of it, and at least four of those ionised. Even with their electrons kept at the defect, the nine fell by 25% on average (17% in HSE06 at those structures), and two by over 75%. At the same structures, 31 r²SCAN barriers differed in VASP by 0.05 eV (root mean square; 6%). Against the RPA at the same structures, 36 barriers of defects with H were on average 12% lower in r²SCAN, and 7 to 8% in HSE06 and DD-PBE0, while HISS's scattered by 12%. For 24 of bare vacancies, the root mean square difference was 5% in HSE06 and DD-PBE0, 10% in r²SCAN and 14% in HISS.", "lab_check": "We found no measured barrier or rate that is known to be this defect's, so these values are unchecked. Models of films' anneals and transistors' drift that were built on like calculations have missed their tests against measurements.", "cell": {"atoms": "In24 Ga24 Zn24 O96", "side_Å": 13.01, "film's_density_g/cm³": 5.75}, "site": "cell 3, site 101 (In2Ga), an O that was chosen at random, apart from its cell's others", "charges": [{"charge": "+1", "start": {"vacant_O_site_in_the_perfect_film": {"its_metals_(and_how_many_O_each_has)": "Ga at 1.82 Å (4 O), In at 2.13 Å (5 O), In at 2.18 Å (5 O)", "Bader_charge_e": -1.31, "electron's_potential_energy_over_the_mean_at_O_eV": 0.07}, "hydrogen_is": "H on metal", "hydrogen": [{"nearest_O_Å": 2.533, "its_metals": "Ga at 1.79 Å (4 O), In at 1.94 Å (4 O)", "Bader_charge_e": -0.46}]}, "search": "50 relaxations at neighbouring places, 23 NEBs and 31 saddles", "ionising": "It can give electrons to the conduction band, as it becomes a hydroxyl. In r²SCAN the lowest such way found has its top 1.23 eV over the start. That is only an upper bound, and has no rate, since the band lies well over its true edge at this k-point.", "hops": [{"hop": "H moves among the metals", "saddles_on_the_way": 1, "H_moves_Å": [1.71], "film's_change": {"furthest_move": "Ga by 0.95 Å", "move_over_0.5_Å": "1 Ga", "bonds_broken": "1 Ga–O"}, "saddle": {"its_unstable_mode_moves_most": "Ga", "hydrogen": [{"nearest_O_Å": 2.516, "its_metals": "Ga at 1.82 Å (4 O), Ga at 2.18 Å (3 O)", "Bader_charge_e": -0.51}], "atoms_within_3.5_Å_of_the_moving_H_xyz": "H 0.00 0.00 0.00; Ga 0.12 -1.54 0.96; Ga -1.81 1.20 -0.12; O -1.38 -2.11 0.01; O -0.21 -0.58 2.53; In 2.56 0.61 -0.64; O 1.95 1.56 1.12; Ga 0.69 1.10 2.42; O 2.15 -1.31 1.26; O -0.98 2.76 -0.43; O -2.49 0.35 -1.59; O -2.63 0.77 1.42; O 1.62 1.56 -2.24; Ga -2.65 -1.49 -1.15", "imaginary_wavenumber_cm⁻¹": 275}, "end": {"hydrogen_is": "H on metal", "hydrogen": [{"nearest_O_Å": 2.62, "its_metals": "Ga at 1.61 Å (3 O)", "Bader_charge_e": -0.47}]}, "end_over_the_start_eV": {"r²SCAN": 0.77, "HSE06": 0.8, "DD-PBE0": 0.81, "HISS": 0.83, "HSE06, relaxed": 0.8}, "barrier_eV": {"r²SCAN": 1.07, "HSE06": 1.13, "DD-PBE0": 1.15, "HISS": 1.26, "HSE06, relaxed": 1.12}, "barrier's_range_across_methods": {"eV": 0.19, "percent_of_their_mean": 16}, "zero-point_change_eV": -0.06, "rates": {"100 °C": {"prefactor_THz": 110.0, "log10_of_the_rate_per_second": {"r²SCAN": -0.4, "HSE06": -1.2, "DD-PBE0": -1.5, "HISS": -2.9, "HSE06, relaxed": -1.1}, "range_in_decades": 2.5, "H's_rate_over_D's": 1.4}, "250 °C": {"prefactor_THz": 85.0, "log10_of_the_rate_per_second": {"r²SCAN": 3.6, "HSE06": 3.0, "DD-PBE0": 2.8, "HISS": 1.8, "HSE06, relaxed": 3.1}, "range_in_decades": 1.8, "H's_rate_over_D's": 1.3}, "400 °C": {"prefactor_THz": 75.0, "log10_of_the_rate_per_second": {"r²SCAN": 5.9, "HSE06": 5.4, "DD-PBE0": 5.3, "HISS": 4.5, "HSE06, relaxed": 5.5}, "range_in_decades": 1.4, "H's_rate_over_D's": 1.2}}}, {"hop": "H moves among the metals", "saddles_on_the_way": 2, "H_moves_Å": [2.53], "film's_change": {"furthest_move": "In by 1.81 Å", "move_over_0.5_Å": "1 In and 1 Zn", "bonds_broken": "2 In–O and 1 Zn–O", "bonds_made": "1 In–O and 2 Zn–O"}, "saddle": {"its_unstable_mode_moves_most": "H", "hydrogen": [{"nearest_O_Å": 2.484, "its_metals": "In at 1.91 Å (4 O), In at 2.35 Å (4 O)", "Bader_charge_e": -0.43}], "atoms_within_3.5_Å_of_the_moving_H_xyz": "H 0.00 0.00 0.00; In 1.57 0.95 0.51; In -1.32 1.16 -1.57; O 0.61 2.15 -1.07; O -1.85 -1.54 1.56; O -2.84 0.94 -0.01; Ga -0.50 -1.35 2.80; O 1.09 1.90 2.38; O 3.27 -0.02 -0.08; Ga -3.13 -0.86 0.44; O -2.75 -1.37 -1.25; O 1.39 -1.01 2.91", "imaginary_wavenumber_cm⁻¹": 128}, "end": {"hydrogen_is": "H on metal", "hydrogen": [{"nearest_O_Å": 2.862, "its_metals": "In at 1.73 Å (4 O)", "Bader_charge_e": -0.34}]}, "end_over_the_start_eV": {"r²SCAN": 0.9, "HSE06": 0.88, "DD-PBE0": 0.92, "HISS": 1.03, "HSE06, relaxed": 0.87}, "barrier_eV": {"r²SCAN": 1.26, "HSE06": 1.32, "DD-PBE0": 1.37, "HISS": 1.57, "HSE06, relaxed": 1.31}, "barrier's_range_across_methods": {"eV": 0.31, "percent_of_their_mean": 22}, "zero-point_change_eV": -0.12, "other_saddles_that_slow_it": [{"over_r²SCAN's_highest_eV": {"r²SCAN": -0.15, "HSE06": -0.1, "DD-PBE0": -0.1, "HISS": -0.09}, "imaginary_wavenumber_cm⁻¹": 65, "zero-point_change_eV": -0.08, "prefactor_THz": {"100 °C": 1200.0, "250 °C": 940.0, "400 °C": 850.0}}], "rates": {"100 °C": {"prefactor_THz": 80000.0, "log10_of_the_rate_per_second": {"r²SCAN": -0.4, "HSE06": -1.5, "DD-PBE0": -2.3, "HISS": -5.0, "HSE06, relaxed": -1.3}, "range_in_decades": 4.7, "H's_rate_over_D's": 1.2}, "250 °C": {"prefactor_THz": 54000.0, "log10_of_the_rate_per_second": {"r²SCAN": 4.1, "HSE06": 3.2, "DD-PBE0": 2.6, "HISS": 0.6, "HSE06, relaxed": 3.3}, "range_in_decades": 3.4, "H's_rate_over_D's": 1.1}, "400 °C": {"prefactor_THz": 46000.0, "log10_of_the_rate_per_second": {"r²SCAN": 6.5, "HSE06": 5.8, "DD-PBE0": 5.3, "HISS": 3.8, "HSE06, relaxed": 5.9}, "range_in_decades": 2.7, "H's_rate_over_D's": 1.0}}, "notes": ["Its prefactor is unusually large, as the modes are much softer at the saddle. The harmonic rate may be too high.", "Its rates, and H's over D's (in r²SCAN), count the other saddle given too, while the barrier and the prefactor beside them are those of r²SCAN's highest alone. A height over it is from single points at both saddles, as the search left them, with spin tested only at a narrow gap. Relaxed HSE06 takes HSE06's."]}, {"hop": "from H on metal to a hydroxyl", "saddles_on_the_way": 2, "H_moves_Å": [2.62], "film's_change": {"furthest_move": "In by 0.87 Å", "move_over_0.5_Å": "1 In, 1 Zn and 3 O", "bonds_broken": "1 In–O, 1 Ga–O and 2 Zn–O", "bonds_made": "1 Zn–O"}, "saddle": {"its_unstable_mode_moves_most": "H", "hydrogen": [{"nearest_O_Å": 1.395, "next_O_Å": 2.58, "between_those_O_Å": 3.08, "nearest_O's_metals": "Ga at 1.89 Å (4 O), In at 2.09 Å (5 O)", "its_metals": "Ga at 1.72 Å (3 O), In at 2.21 Å (4 O)", "Bader_charge_e": -0.08}], "atoms_within_3.5_Å_of_the_moving_H_xyz": "H 0.00 0.00 0.00; O 0.94 -0.40 0.95; Ga -1.62 -0.56 0.16; In 0.68 1.59 -1.38; In 0.94 -2.37 0.26; O 0.18 2.54 0.45; O -1.92 0.43 1.77; O -1.24 -2.49 0.40; Ga 1.38 0.52 2.54; Ga -1.00 2.10 1.80; O 2.23 0.56 -2.19; O 1.62 -2.38 -1.67; O -3.22 -1.00 -0.58", "imaginary_wavenumber_cm⁻¹": 1280}, "end": {"hydrogen_is": "a hydroxyl", "hydrogen": [{"nearest_O_Å": 0.987, "next_O_Å": 1.97, "between_those_O_Å": 2.88, "nearest_O's_metals": "Ga at 1.96 Å (4 O), In at 2.17 Å (5 O)", "Bader_charge_e": 0.61}], "trapped_electrons": {"in_a_bond_whose_level_is_mixed_with_r²SCAN's_highest_valence_state,_or_lies_under_it": "In with 3 O (and gains 0.64 e), Ga with 3 O (and gains 0.59 e)", "closest_of_those_metals": "In–Ga at 2.71 Å, against 3.69 in the perfect film"}}, "end_over_the_start_eV": {"r²SCAN": 0.06, "HSE06": -0.02, "DD-PBE0": 0.01, "HISS": 0.09, "HSE06, relaxed": -0.03}, "barrier_eV": {"r²SCAN": 1.41, "HSE06": 1.48, "DD-PBE0": 1.52, "HISS": 1.65, "HSE06, relaxed": 1.48}, "barrier's_range_across_methods": {"eV": 0.24, "percent_of_their_mean": 16}, "zero-point_change_eV": -0.04, "rates": {"100 °C": {"prefactor_THz": 270.0, "log10_of_the_rate_per_second": {"r²SCAN": -4.6, "HSE06": -5.6, "DD-PBE0": -6.1, "HISS": -7.8, "HSE06, relaxed": -5.6}, "range_in_decades": 3.2, "H's_rate_over_D's": 3.3}, "250 °C": {"prefactor_THz": 110.0, "log10_of_the_rate_per_second": {"r²SCAN": 0.5, "HSE06": -0.2, "DD-PBE0": -0.6, "HISS": -1.8, "HSE06, relaxed": -0.2}, "range_in_decades": 2.3, "H's_rate_over_D's": 2.0}, "400 °C": {"prefactor_THz": 85.0, "log10_of_the_rate_per_second": {"r²SCAN": 3.4, "HSE06": 2.9, "DD-PBE0": 2.6, "HISS": 1.6, "HSE06, relaxed": 2.9}, "range_in_decades": 1.8, "H's_rate_over_D's": 1.7}}}]}], "note_on_the_runs": "A run of rough relaxations has up to four, with the time of all and the steps of the longest.", "run_times": ["rough r²SCAN relaxations of a search, in our DFT code, 18 runs (168 atoms): 338 to 548 s each on 8 vCPUs (AMD EPYC).", "rough r²SCAN bands, with their saddles and descents, in our DFT code, 23 runs (168 atoms): 251 to 2,861 s each on 8 vCPUs (AMD EPYC).", "r²SCAN saddle search and single point, in our DFT code, 4 runs (168 atoms): 251 to 302 s each on 8 vCPUs (AMD EPYC).", "single points in HSE06, DD-PBE0, HISS, with the search for lower states, in our DFT code, 6 runs (168 atoms): 38 to 90 s each on one H200.", "HSE06 saddle search and single point, in our DFT code, 3 runs (168 atoms): 29 to 33 s each on one H200.", "r²SCAN relaxation and single point, in our DFT code, 3 runs (168 atoms): 192 to 238 s each on 8 vCPUs (AMD EPYC).", "HSE06 relaxation and single point, in our DFT code, 3 runs (168 atoms): 24 to 29 s each on one H200.", "the whole cell's rough r²SCAN force constants, by finite differences, in our DFT code, 4 runs (168 atoms): 176 to 207 s each on one H200.", "the whole cell's rough r²SCAN force constants, by finite differences, in our DFT code (168 atoms): 185 s on one H100.", "single points in r²SCAN, HSE06, DD-PBE0, HISS, with the search for lower states, in our DFT code, 2 runs (168 atoms): 41 to 50 s each on one H100."]}